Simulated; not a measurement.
{"step": "Ti(CH3)2(Cp)* → Ti(CH3)(Cp)* + CH3*", "abbreviations": {"Cp": "cyclopentadienyl, C5H5"}, "face": "C54-TiSi₂(131)", "method": "r²SCAN+rVV10 single points in two plane-wave PAW programs, our DFT code and VASP 6.6.1 (at 600 eV, mostly on its GW or hard potentials, with real-space projectors and from a rough start in RPBE), on a saddle and the minima on its two sides, as rev-vdW-DF2 made them from a learned potential's path. They share the slab of 72 atoms, the k-mesh and the smearing. Both values are without spin, so that they can be compared. rev-vdW-DF2 found no moment at the saddle, though r²SCAN may have a lower, magnetic state. The minima needn't be the lowest states of the reactants and products, and a star marks what is adsorbed. This tests the programs, and says nothing of the functional's own error.", "bonded": {"before": "Ti to 3 Si and 2 Ti; C to 1 Ti (×2); H to 1 Ti (×2); C to 1 Si", "top": "Ti to 3 Si and 2 Ti; C to 1 Ti (×2); H to 1 Ti (×2); C to 1 Si", "after": "Ti to 3 Si and 2 Ti; C to 1 Ti (×2); H to 1 Ti (×3); C to 1 Si and 1 Ti"}, "top_above_the_minimum_before_it_eV": {"our DFT code": 0.038, "VASP": 0.038, "difference": "0.000 eV, of values near zero"}, "top_above_the_minimum_after_it_eV": {"our DFT code": 0.178, "VASP": 0.176, "difference": "0.002 eV, 1.1% of their mean size"}, "run_times": ["r²SCAN+rVV10 single point on a slab in our DFT code, with a search for lower electronic states, 3 runs (91 atoms): 168 to 224 s each on 16 vCPUs (AMD EPYC, Intel Xeon)."]}